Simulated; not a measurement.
{"material": "I4/mmm TiAl₃(112) on C2/m Al₂O₃(100)", "family": "metals on semiconductors and insulators", "design": {"substrate": "Al2O3 C2/m", "film": "TiAl3", "fit": 1}, "method": "One abrupt interface between two stoichiometric slabs in vacuum, at 0 K, with the film strained to the substrate. Indices are on the axes of each space group's standard setting. Each crystal was relaxed beforehand in r²SCAN+rVV10 in VASP. The learned potential PET-MAD ranked its faces and endings, and with D3 chose the arrangement, and but for magnetic metals and some other magnets set the film's thinning and inner displacements and each slab's far face, which DFT holds as they are. r²SCAN+rVV10 in our DFT code (PAW, 480 eV, dipole correction) relaxed up to 6 Å on each side of the interface, and the same atoms of each slab alone, for up to three pairs of endings. The values are those of the pair with the highest work of separation less the cost of its two cuts, which is the potential's less what the bare slabs gain in DFT. Band edges are those of the unstrained bulk crystals in HSE06, plus any spin–orbit shift from r²SCAN in VASP, lined up by the atoms' potentials in each slab's middle, and followed to the interface along any field there.", "check_against_measurements": {"summary": "The barriers were compared with published measurements on 249 pairs, whatever face was measured and with a pair's two barriers related by its measured gap, and were 0.45 eV off for electrons and 0.53 for holes (root mean square), with the largest misses on wide gaps. Their differences between two substrates under one metal beat predicting none, though for electrons only narrowly without the gaps of over 5 eV, but those between two metals on one substrate didn't: they were 0.44 eV off against 0.38, though 70% of those measured at 0.2 eV or more had the right sign. The works were compared with those of 62 pairs, mostly from liquid drops on ceramics or glass and then raised by 28% (the median by which the solid metals' calculated surface energies exceed their liquids' measured surface tensions), and were 0.76 J/m² too high on average, most of all on nitrides, SiC and diamond, and their differences were worse than predicting none (1.04 against 0.54 J/m²). The dipole is unchecked. Where two metals' barriers were calculated to differ by 0.65 eV or more, the measured difference was typically a third of that, so a ranking of metals is the calculation's, and may not hold in real contacts. The 25 electron barriers that were calculated at 0.6 eV or less, with 1.5 eV or more for holes, were 0.5 eV too low on average. About a fifth of the library was added after this comparison: most of its magnets, ordered alloys and semimetals, every crystal of over 24 atoms, and those with Pr, Nd or a noble gas. Eleven electron barriers with those metals, seven of them Cr's, were then 0.77 eV off, or 0.43 without Cr on BN, which was 2.2 eV too low. Three more were stopped unfinished.", "properties": {"electron barrier": {"bar": "missed, with an error in a change of substrate of 0.63 eV, against a bar of 0.40 and 1.31 for predicting no change", "least_change_taken_as_resolved": "0.65 eV"}, "hole barrier": {"bar": "missed, with an error in a change of substrate of 0.80 eV, against a bar of 0.40 and 1.71 for predicting no change", "least_change_taken_as_resolved": "0.8 eV"}}, "failed": {"a barrier's change between two metals on one substrate": "an error of 0.44 eV, against a bar of 0.40 and 0.38 for predicting no change", "work of separation": "an error in a change of 1.04 J/m², against a bar of 0.45 and 0.54 for predicting no change"}}, "known_limit": "Against measurements of liquid metals on crystals with a gap, this method's works of separation did worse than predicting no change. They are those of ideal, clean faces, and can be many times the measured ones, above all on diamond, SiC and nitrides. Our DFT code often warns that a k-mesh, which is shifted off Γ, lacks the crystal's symmetry. For 107 bulk crystals with that warning, the HSE06 gaps were within 0.1 eV of VASP's. Its effect on the slabs is untested.", "warnings": ["Nothing tests how far the two crystals would react in time, or whether this interface could be grown. Other faces, endings or oxygen contents can give very different values."], "substrate": {"formula": "Al2O3", "space_group": "C2/m", "lattice_lengths_A": [11.754, 2.903, 5.61], "face": "(100)", "cells_in_the_ending": 1, "outer_planes_before_relaxing": "AlO₂, Al at 0.9 Å, O₂ at 2.0 Å", "on_the_relaxed_bare_face": "each element's outermost atom lies at a depth of 0.0 Å for O and 0.3 Å for Al", "hse06_gap_eV": 6.64, "r2scan_rvv10_gap_without_spin_orbit_coupling_eV": 5.57, "spin_orbit_coupling_included": false, "bare_ionisation_energy_eV": 7.94, "bare_electron_affinity_eV": 1.3}, "film": {"formula": "TiAl3", "space_group": "I4/mmm", "lattice_lengths_A": [3.816, 3.816, 8.548], "face": "(112)", "cells_in_the_ending": 1, "outer_planes_before_relaxing": "TiAl₃, TiAl₃ at 2.3 Å", "on_the_relaxed_bare_face": "each element's outermost atom lies at a depth of 0.0 Å for Al and 0.1 Å for Ti", "note": "The lattice lengths are the unstrained crystal's, and the bare levels the strained film's.", "bare_work_function_eV": 4.25}, "fit": "3 cells of TiAl₃(112) on 5 of Al₂O₃(100), with [1-10] along [001], in 81.4 Å² and 272 atoms; the film is strained by +4.0% and −4.3% in the plane and +0.5% along its normal", "values": {"electron_barrier_eV": 2.37, "hole_barrier_eV": 4.27, "work_of_separation_J_per_m2": 0.54, "shortest_distance_across_A": 2.17, "interface_dipole_eV": 0.58}, "standard_errors": {}, "definitions": {"electron_barrier_eV": "The substrate's conduction edge less the Fermi level.", "hole_barrier_eV": "The Fermi level less the substrate's valence edge.", "work_of_separation_J_per_m2": "The energy to part the interface into two relaxed slabs, with the film still strained.", "shortest_distance_across_A": "The shortest distance between an atom of the substrate and one of the film.", "interface_dipole_eV": "How far joining raises the film's levels against the substrate's, from where a common vacuum level puts them."}, "search": ["the learned potential PET-MAD, with D3's dispersion, relaxed 32 placings, and has a work of separation of 0.61 J/m² for this one", "Al₂O₃ ends, before relaxing and in one cell of its face, in AlO₂, Al at 0.9 Å, O₂ at 2.0 Å", "TiAl₃ ends, before relaxing and in one cell of its face, in TiAl₃, TiAl₃ at 2.3 Å"], "other_endings": [], "bonding": "shortest distance across 2.17 Å (Al–O, the film's atom first); contacts within 1.17 times their covalent radii and 0.7 Å of both atoms' shortest: Al–O 1.2 per nm² at 2.17 Å, Ti–O 2.5 per nm² at 2.38–2.39 Å, Ti–Al 1.2 per nm² at 3.15 Å", "structure": {"cell_A": [[0.0, 5.61, 0.0], [-14.514, 0.0, 0.0], [0.0, 0.0, 50.4]], "symbols": "O O Al Al O O Al Al O O O O Al Al O O Al Al O O O O Al Al O O Al Al O O O O Al Al O O Al Al O O O O Al Al O O Al Al O O O O Al Al O O Al Al O O O O Al Al O O Al Al O O O O Al Al O O Al Al O O O O Al Al O O Al Al O O O O Al Al O O Al Al O O O O Al Al O O Al Al O O O O Al Al O O Al Al O O O O Al Al O O Al Al O O O O Al Al O O Al Al O O O O Al Al O O Al Al O O O O Al Al O O Al Al O O O O Al Al O O Al Al O O O O Al Al O O Al Al O O O O Al Al O O Al Al O O O O Al Al O O Al Al O O Ti Al Al Al Ti Al Al Al Ti Al Al Al Ti Al Al Al Ti Al Al Al Ti Al Al Al Ti Al Al Al Ti Al Al Al Ti Al Al Al Ti Al Al Al Ti Al Al Al Ti Al Al Al Ti Al Al Al Ti Al Al Al Ti Al Al Al Ti Al Al Al Ti Al Al Al Ti Al Al Al", "substrate_atoms": 200, "positions_from_the_learned_potential_A": [[-10.16, 1.14, 7.68], [-10.16, 4.31, 7.7], [-11.61, 5.53, 7.94], [-10.16, 2.72, 8.52], [-11.61, 2.7, 9.53], [-11.61, 5.56, 9.75], [-10.16, 5.52, 10.72], [-11.61, 2.8, 11.41], [-10.16, 3.97, 11.5], [-10.16, 1.45, 11.61], [-11.61, 2.64, 13.36], [-8.71, 0.11, 13.49], [-10.16, 1.28, 13.53], [-11.61, 4.16, 14.3], [-10.16, 4.11, 15.28], [-10.16, 1.41, 15.39], [-11.61, 1.36, 16.37], [-10.16, 4.23, 17.14], [-11.61, 5.41, 17.18], [-8.71, 2.88, 17.31], [-10.16, 4.06, 19.06], [-10.16, 1.53, 19.19], [-11.61, 2.71, 19.23], [-10.16, 5.59, 20.0], [-11.61, 5.54, 20.98], [-11.61, 2.83, 21.09], [-10.16, 2.78, 22.07], [-11.61, 0.05, 22.84], [-10.16, 1.23, 22.88], [-10.16, 4.31, 23.01], [-11.63, 5.49, 24.78], [-8.69, 2.96, 24.91], [-10.16, 4.13, 24.92], [-11.63, 1.41, 25.7], [-10.15, 1.36, 26.64], [-10.16, 4.24, 26.79], [-8.71, 4.22, 27.79], [-10.16, 1.43, 28.48], [-8.7, 2.64, 28.58], [-8.76, 0.14, 28.69], [-7.26, 1.14, 7.68], [-7.26, 4.31, 7.7], [-8.71, 5.53, 7.94], [-7.26, 2.72, 8.52], [-8.71, 2.7, 9.53], [-8.71, 5.56, 9.75], [-7.26, 5.52, 10.72], [-8.71, 2.8, 11.41], [-7.26, 3.97, 11.5], [-7.26, 1.45, 11.61], [-8.71, 2.64, 13.36], [-5.81, 0.11, 13.49], [-7.26, 1.28, 13.53], [-8.71, 4.16, 14.3], [-7.26, 4.11, 15.28], [-7.26, 1.41, 15.39], [-8.71, 1.36, 16.37], [-7.26, 4.23, 17.14], [-8.71, 5.41, 17.18], [-5.81, 2.88, 17.31], [-7.26, 4.06, 19.06], [-7.26, 1.53, 19.19], [-8.71, 2.71, 19.23], [-7.26, 5.59, 20.0], [-8.71, 5.54, 20.98], [-8.71, 2.83, 21.09], [-7.26, 2.78, 22.07], [-8.71, 0.05, 22.84], [-7.26, 1.23, 22.88], [-7.26, 4.31, 23.01], [-8.69, 5.49, 24.78], [-5.82, 2.96, 24.88], [-7.26, 4.14, 24.92], [-8.69, 1.41, 25.7], [-7.23, 1.37, 26.71], [-7.24, 4.26, 26.84], [-5.79, 4.23, 27.82], [-7.28, 1.39, 28.59], [-5.74, 2.68, 28.72], [-5.76, 0.13, 28.79], [-4.35, 1.14, 7.68], [-4.35, 4.31, 7.7], [-5.81, 5.53, 7.94], [-4.35, 2.72, 8.52], [-5.81, 2.7, 9.53], [-5.8, 5.56, 9.75], [-4.35, 5.52, 10.72], [-5.8, 2.8, 11.41], [-4.35, 3.97, 11.5], [-4.35, 1.45, 11.61], [-5.81, 2.64, 13.36], [-2.9, 0.11, 13.49], [-4.35, 1.28, 13.53], [-5.81, 4.16, 14.3], [-4.35, 4.11, 15.28], [-4.35, 1.41, 15.39], [-5.81, 1.36, 16.37], [-4.35, 4.23, 17.14], [-5.81, 5.41, 17.18], [-2.9, 2.88, 17.31], [-4.35, 4.06, 19.06], [-4.35, 1.53, 19.19], [-5.81, 2.71, 19.23], [-4.35, 5.59, 20.0], [-5.81, 5.54, 20.98], [-5.81, 2.83, 21.09], [-4.35, 2.78, 22.07], [-5.81, 0.05, 22.84], [-4.35, 1.23, 22.88], [-4.35, 4.31, 23.01], [-5.81, 5.48, 24.77], [-2.9, 2.96, 24.91], [-4.36, 4.13, 24.91], [-5.81, 1.41, 25.67], [-4.38, 1.37, 26.66], [-4.39, 4.24, 26.79], [-2.9, 4.19, 27.71], [-4.3, 1.37, 28.53], [-2.91, 2.64, 28.55], [-2.89, 0.14, 28.52], [-1.45, 1.14, 7.68], [-1.45, 4.31, 7.7], [-2.9, 5.53, 7.94], [-1.45, 2.72, 8.52], [-2.9, 2.7, 9.53], [-2.9, 5.56, 9.75], [-1.45, 5.52, 10.72], [-2.9, 2.8, 11.41], [-1.45, 3.97, 11.5], [-1.45, 1.45, 11.61], [-2.9, 2.64, 13.36], [-0.0, 0.11, 13.49], [-1.45, 1.28, 13.53], [-2.9, 4.16, 14.3], [-1.45, 4.11, 15.28], [-1.45, 1.41, 15.39], [-2.9, 1.36, 16.37], [-1.45, 4.23, 17.14], [-2.9, 5.41, 17.18], [-0.0, 2.88, 17.31], [-1.45, 4.06, 19.06], [-1.45, 1.53, 19.19], [-2.9, 2.71, 19.23], [-1.45, 5.59, 20.0], [-2.9, 5.54, 20.98], [-2.9, 2.83, 21.09], [-1.45, 2.78, 22.07], [-2.9, 0.05, 22.84], [-1.45, 1.23, 22.88], [-1.45, 4.31, 23.01], [-2.9, 5.48, 24.78], [-14.5, 2.96, 24.88], [-1.44, 4.13, 24.91], [-2.9, 1.4, 25.7], [-1.42, 1.38, 26.66], [-1.42, 4.23, 26.79], [-0.01, 4.23, 27.82], [-1.5, 1.38, 28.51], [-0.04, 2.69, 28.74], [-0.06, 0.14, 28.79], [-13.06, 1.14, 7.68], [-13.06, 4.31, 7.7], [-14.51, 5.53, 7.94], [-13.06, 2.72, 8.52], [-14.51, 2.7, 9.53], [-14.51, 5.56, 9.75], [-13.06, 5.52, 10.72], [-14.51, 2.8, 11.41], [-13.06, 3.97, 11.5], [-13.06, 1.45, 11.61], [-14.51, 2.64, 13.36], [-11.61, 0.11, 13.49], [-13.06, 1.28, 13.53], [0.0, 4.16, 14.3], [-13.06, 4.11, 15.28], [-13.06, 1.41, 15.39], [0.0, 1.36, 16.37], [-13.06, 4.23, 17.14], [0.0, 5.41, 17.18], [-11.61, 2.88, 17.31], [-13.06, 4.06, 19.06], [-13.06, 1.53, 19.19], [0.0, 2.71, 19.23], [-13.06, 5.59, 20.0], [0.0, 5.54, 20.98], [0.0, 2.83, 21.09], [-13.06, 2.78, 22.07], [0.0, 0.05, 22.84], [-13.06, 1.23, 22.88], [-13.06, 4.31, 23.01], [-14.51, 5.48, 24.76], [-11.62, 2.96, 24.92], [-13.06, 4.14, 24.92], [-14.5, 1.41, 25.66], [-13.09, 1.36, 26.71], [-13.09, 4.26, 26.83], [-11.6, 4.22, 27.78], [-13.03, 1.38, 28.58], [-11.62, 2.63, 28.54], [-11.55, 0.14, 28.69], [-7.95, 2.84, 42.62], [-7.83, 0.04, 42.72], [-5.48, 1.47, 42.65], [-5.48, 4.21, 42.65], [-9.35, 0.04, 40.36], [-9.37, 2.84, 40.34], [-6.94, 4.26, 40.37], [-6.94, 1.43, 40.37], [-5.94, 2.84, 38.07], [-5.94, 0.04, 38.07], [-8.35, 1.45, 38.08], [-8.35, 4.24, 38.08], [-7.31, 0.04, 35.78], [-7.32, 2.84, 35.78], [-9.73, 4.25, 35.78], [-9.73, 1.43, 35.78], [-8.73, 2.83, 33.54], [-8.73, 0.02, 33.55], [-6.29, 1.45, 33.51], [-6.3, 4.24, 33.49], [-5.36, 0.06, 31.09], [-5.44, 2.84, 30.78], [-7.77, 4.24, 31.34], [-7.77, 1.43, 31.41], [-12.79, 2.84, 42.62], [-12.67, 0.04, 42.72], [-10.31, 1.47, 42.65], [-10.31, 4.21, 42.65], [-14.19, 0.04, 40.36], [-14.2, 2.84, 40.34], [-11.78, 4.26, 40.37], [-11.78, 1.43, 40.37], [-10.77, 2.84, 38.07], [-10.78, 0.04, 38.07], [-13.19, 1.45, 38.08], [-13.19, 4.24, 38.08], [-12.15, 0.04, 35.78], [-12.16, 2.84, 35.78], [-0.06, 4.25, 35.78], [-0.06, 1.43, 35.78], [-13.59, 2.83, 33.48], [-13.59, 0.02, 33.52], [-11.14, 1.44, 33.53], [-11.15, 4.24, 33.52], [-10.13, 0.03, 31.19], [-10.2, 2.81, 31.19], [-12.56, 4.26, 31.33], [-12.58, 1.4, 31.39], [-3.11, 2.84, 42.62], [-2.99, 0.04, 42.72], [-0.64, 1.47, 42.65], [-0.64, 4.21, 42.65], [-4.52, 0.04, 40.36], [-4.53, 2.84, 40.34], [-2.1, 4.26, 40.37], [-2.1, 1.43, 40.37], [-1.1, 2.84, 38.07], [-1.1, 0.04, 38.07], [-3.52, 1.45, 38.08], [-3.52, 4.24, 38.08], [-2.48, 0.04, 35.78], [-2.48, 2.84, 35.78], [-4.89, 4.25, 35.78], [-4.89, 1.43, 35.78], [-3.89, 2.84, 33.44], [-3.9, 0.04, 33.47], [-1.48, 1.45, 33.46], [-1.48, 4.24, 33.46], [-0.37, 0.07, 31.09], [-0.43, 2.85, 30.8], [-2.9, 4.3, 31.24], [-2.93, 1.41, 31.21]], "relaxed_positions_A": [[-10.16, 1.14, 7.68], [-10.16, 4.31, 7.7], [-11.61, 5.53, 7.94], [-10.16, 2.72, 8.52], [-11.61, 2.7, 9.53], [-11.61, 5.56, 9.75], [-10.16, 5.52, 10.72], [-11.61, 2.8, 11.41], [-10.16, 3.97, 11.5], [-10.16, 1.45, 11.61], [-11.61, 2.64, 13.36], [-8.71, 0.11, 13.49], [-10.16, 1.28, 13.53], [-11.61, 4.16, 14.3], [-10.16, 4.11, 15.28], [-10.16, 1.41, 15.39], [-11.61, 1.36, 16.37], [-10.16, 4.23, 17.14], [-11.61, 5.41, 17.18], [-8.71, 2.88, 17.31], [-10.16, 4.06, 19.06], [-10.16, 1.53, 19.19], [-11.61, 2.71, 19.23], [-10.16, 5.59, 20.0], [-11.61, 5.54, 20.98], [-11.61, 2.83, 21.09], [-10.16, 2.78, 22.07], [-11.61, 0.05, 22.84], [-10.16, 1.23, 22.88], [-10.16, 4.31, 23.01], [-11.62, 5.49, 24.77], [-8.69, 2.96, 24.9], [-10.16, 4.13, 24.95], [-11.63, 1.41, 25.71], [-10.16, 1.37, 26.64], [-10.16, 4.24, 26.8], [-8.71, 4.22, 27.8], [-10.17, 1.44, 28.47], [-8.7, 2.64, 28.59], [-8.75, 0.16, 28.67], [-7.26, 1.14, 7.68], [-7.26, 4.31, 7.7], [-8.71, 5.53, 7.94], [-7.26, 2.72, 8.52], [-8.71, 2.7, 9.53], [-8.71, 5.56, 9.75], [-7.26, 5.52, 10.72], [-8.71, 2.8, 11.41], [-7.26, 3.97, 11.5], [-7.26, 1.45, 11.61], [-8.71, 2.64, 13.36], [-5.81, 0.11, 13.49], [-7.26, 1.28, 13.53], [-8.71, 4.16, 14.3], [-7.26, 4.11, 15.28], [-7.26, 1.41, 15.39], [-8.71, 1.36, 16.37], [-7.26, 4.23, 17.14], [-8.71, 5.41, 17.18], [-5.81, 2.88, 17.31], [-7.26, 4.06, 19.06], [-7.26, 1.53, 19.19], [-8.71, 2.71, 19.23], [-7.26, 5.59, 20.0], [-8.71, 5.54, 20.98], [-8.71, 2.83, 21.09], [-7.26, 2.78, 22.07], [-8.71, 0.05, 22.84], [-7.26, 1.23, 22.88], [-7.26, 4.31, 23.01], [-8.69, 5.49, 24.77], [-5.82, 2.96, 24.87], [-7.25, 4.14, 24.95], [-8.69, 1.41, 25.71], [-7.23, 1.37, 26.71], [-7.24, 4.25, 26.84], [-5.79, 4.23, 27.83], [-7.28, 1.39, 28.58], [-5.75, 2.67, 28.72], [-5.76, 0.14, 28.78], [-4.35, 1.14, 7.68], [-4.35, 4.31, 7.7], [-5.81, 5.53, 7.94], [-4.35, 2.72, 8.52], [-5.81, 2.7, 9.53], [-5.8, 5.56, 9.75], [-4.35, 5.52, 10.72], [-5.8, 2.8, 11.41], [-4.35, 3.97, 11.5], [-4.35, 1.45, 11.61], [-5.81, 2.64, 13.36], [-2.9, 0.11, 13.49], [-4.35, 1.28, 13.53], [-5.81, 4.16, 14.3], [-4.35, 4.11, 15.28], [-4.35, 1.41, 15.39], [-5.81, 1.36, 16.37], [-4.35, 4.23, 17.14], [-5.81, 5.41, 17.18], [-2.9, 2.88, 17.31], [-4.35, 4.06, 19.06], [-4.35, 1.53, 19.19], [-5.81, 2.71, 19.23], [-4.35, 5.59, 20.0], [-5.81, 5.54, 20.98], [-5.81, 2.83, 21.09], [-4.35, 2.78, 22.07], [-5.81, 0.05, 22.84], [-4.35, 1.23, 22.88], [-4.35, 4.31, 23.01], [-5.81, 5.49, 24.76], [-2.9, 2.96, 24.89], [-4.36, 4.13, 24.94], [-5.81, 1.41, 25.68], [-4.38, 1.37, 26.66], [-4.38, 4.23, 26.79], [-2.9, 4.2, 27.74], [-4.31, 1.38, 28.5], [-2.91, 2.64, 28.55], [-2.89, 0.16, 28.53], [-1.45, 1.14, 7.68], [-1.45, 4.31, 7.7], [-2.9, 5.53, 7.94], [-1.45, 2.72, 8.52], [-2.9, 2.7, 9.53], [-2.9, 5.56, 9.75], [-1.45, 5.52, 10.72], [-2.9, 2.8, 11.41], [-1.45, 3.97, 11.5], [-1.45, 1.45, 11.61], [-2.9, 2.64, 13.36], [0.0, 0.11, 13.49], [-1.45, 1.28, 13.53], [-2.9, 4.16, 14.3], [-1.45, 4.11, 15.28], [-1.45, 1.41, 15.39], [-2.9, 1.36, 16.37], [-1.45, 4.23, 17.14], [-2.9, 5.41, 17.18], [0.0, 2.88, 17.31], [-1.45, 4.06, 19.06], [-1.45, 1.53, 19.19], [-2.9, 2.71, 19.23], [-1.45, 5.59, 20.0], [-2.9, 5.54, 20.98], [-2.9, 2.83, 21.09], [-1.45, 2.78, 22.07], [-2.9, 0.05, 22.84], [-1.45, 1.23, 22.88], [-1.45, 4.31, 23.01], [-2.9, 5.48, 24.77], [-14.5, 2.96, 24.86], [-1.44, 4.13, 24.93], [-2.9, 1.4, 25.7], [-1.43, 1.38, 26.65], [-1.42, 4.23, 26.79], [-0.01, 4.22, 27.84], [-1.49, 1.39, 28.49], [-0.03, 2.66, 28.72], [-0.05, 0.15, 28.77], [-13.06, 1.14, 7.68], [-13.06, 4.31, 7.7], [-14.51, 5.53, 7.94], [-13.06, 2.72, 8.52], [-14.51, 2.7, 9.53], [-14.51, 5.56, 9.75], [-13.06, 5.52, 10.72], [-14.51, 2.8, 11.41], [-13.06, 3.97, 11.5], [-13.06, 1.45, 11.61], [-14.51, 2.64, 13.36], [-11.61, 0.11, 13.49], [-13.06, 1.28, 13.53], [0.0, 4.16, 14.3], [-13.06, 4.11, 15.28], [-13.06, 1.41, 15.39], [0.0, 1.36, 16.37], [-13.06, 4.23, 17.14], [0.0, 5.41, 17.18], [-11.61, 2.88, 17.31], [-13.06, 4.06, 19.06], [-13.06, 1.53, 19.19], [0.0, 2.71, 19.23], [-13.06, 5.59, 20.0], [0.0, 5.54, 20.98], [0.0, 2.83, 21.09], [-13.06, 2.78, 22.07], [0.0, 0.05, 22.84], [-13.06, 1.23, 22.88], [-13.06, 4.31, 23.01], [-14.51, 5.48, 24.76], [-11.62, 2.96, 24.9], [-13.07, 4.14, 24.95], [-14.51, 1.41, 25.67], [-13.09, 1.36, 26.69], [-13.09, 4.25, 26.83], [-11.61, 4.22, 27.79], [-13.04, 1.39, 28.56], [-11.63, 2.64, 28.55], [-11.57, 0.16, 28.66], [-7.95, 2.84, 42.7], [-7.83, 0.04, 42.81], [-5.47, 1.48, 42.73], [-5.48, 4.22, 42.73], [-9.35, 0.04, 40.45], [-9.37, 2.85, 40.42], [-6.94, 4.26, 40.46], [-6.94, 1.43, 40.46], [-5.93, 2.85, 38.16], [-5.94, 0.04, 38.16], [-8.35, 1.45, 38.16], [-8.35, 4.24, 38.16], [-7.31, 0.04, 35.86], [-7.32, 2.85, 35.86], [-9.73, 4.26, 35.87], [-9.73, 1.44, 35.87], [-8.72, 2.84, 33.6], [-8.73, 0.02, 33.62], [-6.29, 1.44, 33.56], [-6.29, 4.25, 33.57], [-5.38, 0.04, 31.13], [-5.48, 2.84, 30.87], [-7.76, 4.24, 31.41], [-7.77, 1.4, 31.44], [-12.79, 2.84, 42.7], [-12.67, 0.04, 42.81], [-10.31, 1.48, 42.73], [-10.31, 4.22, 42.73], [-14.19, 0.04, 40.45], [-14.2, 2.85, 40.42], [-11.78, 4.26, 40.46], [-11.78, 1.43, 40.46], [-10.77, 2.85, 38.16], [-10.78, 0.04, 38.16], [-13.19, 1.45, 38.16], [-13.19, 4.24, 38.16], [-12.15, 0.04, 35.86], [-12.15, 2.85, 35.86], [-0.06, 4.26, 35.87], [-0.05, 1.44, 35.87], [-13.59, 2.83, 33.55], [-13.6, 0.02, 33.59], [-11.14, 1.42, 33.6], [-11.15, 4.25, 33.6], [-10.14, 0.0, 31.28], [-10.23, 2.79, 31.28], [-12.55, 4.26, 31.4], [-12.57, 1.37, 31.43], [-3.11, 2.84, 42.7], [-2.99, 0.04, 42.81], [-0.64, 1.48, 42.73], [-0.64, 4.22, 42.73], [-4.51, 0.04, 40.45], [-4.53, 2.85, 40.42], [-2.1, 4.26, 40.46], [-2.1, 1.43, 40.46], [-1.1, 2.85, 38.16], [-1.1, 0.04, 38.16], [-3.51, 1.45, 38.16], [-3.51, 4.24, 38.16], [-2.48, 0.04, 35.86], [-2.48, 2.85, 35.86], [-4.89, 4.26, 35.87], [-4.89, 1.44, 35.87], [-3.89, 2.85, 33.49], [-3.9, 0.04, 33.54], [-1.48, 1.44, 33.53], [-1.47, 4.25, 33.54], [-0.37, 0.04, 31.14], [-0.46, 2.85, 30.92], [-2.88, 4.28, 31.3], [-2.92, 1.39, 31.26]], "largest_force_eV_per_A": 0.071}, "run_times": ["structure search with the learned potential PET-MAD and D3 (272 atoms): 737 s on 16 vCPUs (AMD EPYC).", "r²SCAN+rVV10 potentials and edges of a bulk crystal in our DFT code (10 atoms): 5 s on 16 vCPUs (Intel Xeon).", "HSE06 band edges of a bulk crystal in our DFT code (10 atoms): 27 s on 16 vCPUs (Intel Xeon).", "r²SCAN+rVV10 relaxation of a slab in our DFT code, 3 runs (72 to 272 atoms): 71 to 1,090 s each on 16 vCPUs (AMD EPYC).", "r²SCAN+rVV10 single point of a slab in our DFT code, 3 runs (72 to 272 atoms): 29 to 267 s each on 16 vCPUs (AMD EPYC)."]}